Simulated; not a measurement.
{"property": "how strain changes a point defect's energies", "host": "wurtzite ZnO", "formula": "ZnO", "defect": "Si on a site of Zn", "symbol": "Si_Zn", "method": "Plane-wave PAW DFT, in a supercell of 140 sites with one k-point away from Γ, Gaussian smearing of 0.01 eV and no symmetry, at 0 K and without vibrations, dispersion or spin–orbit coupling. Each charge starts from its own lowest site, structure and spin, which a search of many sites, rebonded shapes and random moves had found in r²SCAN and HSE06, without strain and with an older build. HSE06 relaxed the atoms to 0.005 eV/Å without strain, and to 0.01 at each strain of the series. DD-r²SCAN and r²SCAN each moved the atoms again, without strain. Each method has its own lattice and elastic constants, and its cutoff's middle is 510 eV in HSE06, 570 eV in DD-r²SCAN and 570 eV in r²SCAN. DD-r²SCAN is a dielectric-dependent global hybrid on r²SCAN, whose 23.1% of exact exchange is the inverse of r²SCAN's optical permittivity. Each relaxed cell was searched for lower electronic states. A strained one starts from the unstrained structure and magnetic order, so another form may come lower under strain. Dipoles come from the stress less the perfect supercell's, averaged over the defect's own symmetry. Charged formation energies have Kumagai and Oba's correction, with r²SCAN's static permittivity and its slope in the strain. Their dipoles take the band edge's own slope, in place of the program's estimated offset.", "known_error": "Against measurements, and as a share of their mean size, HSE06 missed the volumes of 12 dopants in Si, Ge, GaAs and diamond by 20% on average, the pressure shifts of 16 levels in Si, Ge, GaAs and InP by 19%, and the traceless dipoles of 6 defects in Si and diamond by 26%, with every clear sign right. Most of those levels' shifts are largely the band's own. No other host was checked, and so no oxide or nitride.", "definitions": "Strain and stress are positive in tension. The conventional cell's a lies along x and its b in the plane of x and y, and tensors are listed as xx, yy, zz, yz, xz and xy. The elastic dipole is minus the formation energy's slope in the strain, with the atoms' chemical potentials fixed. The relaxation volume is that energy's slope in the pressure, where 1 Å³ is 6.24 meV/GPa. It's the crystal's change of volume at a fixed number of sites. An atom's listed neighbours are only its nearest, and may leave out bonds that are over about a tenth longer. A charged defect's values depend on where its electrons go, and have the Fermi level tied to the valence band's top unless they name the conduction band. Where a strain splits either edge, dipoles and slopes take its mean, while the series takes the highest valence state and the lowest conduction one. Under biaxial strain the crystal is a film on the named plane with a free face, and under uniaxial stress a bar along the named direction with free sides, both by linear elasticity. The values hold only for the printed form and its copies under the host's symmetry. Any form on an unlike site or along an unlike bond (basal instead of along c, or the reverse) wasn't strained, though it can lie close in energy and have slopes of the other sign.", "notes": [], "host_crystal": {"space_group": "P6_3mc", "a_b_c_Å": {"HSE06": [3.249, 3.249, 5.221], "DD-r²SCAN": [3.226, 3.226, 5.176], "r²SCAN": [3.236, 3.236, 5.211]}, "volume_per_atom_Å3": {"HSE06": 11.94, "DD-r²SCAN": 11.66, "r²SCAN": 11.81}, "bulk_modulus_GPa": {"HSE06": 145, "DD-r²SCAN": 158, "r²SCAN": 150}, "elastic_constants_in_HSE06_GPa": {"C11": 213, "C12": 121, "C13": 105, "C33": 219, "C44": 43, "C66": 46}, "band_gap_eV": {"HSE06": 2.52, "DD-r²SCAN": 3.41, "r²SCAN": 1.26}, "gap_under_pressure_meV_per_GPa": {"HSE06": 16.1, "DD-r²SCAN": 15.4, "r²SCAN": 10.3}, "dipole_to_add_per_unit_charge_for_the_conduction_band_in_HSE06_eV": [1.6, 1.6, 3.6, 0.0, 0.0, 0.0]}, "states": [{"charge": 2, "net_spin_μB": 0, "structure_in_HSE06": {"point_group_within_0.1_Å": "3m", "in_words": "One Si has 4 O at 1.66 Å, and lies on a site of Zn, which in the perfect crystal has 4 neighbours at a mean 1.98 Å. The host's other largest moves are O by 0.32 Å, O by 0.32 Å, O by 0.32 Å and O by 0.32 Å.", "nearest_atoms_Å": ["Si 0.00 0.00 0.00", "O 0.00 1.57 -0.54", "O 1.36 -0.79 -0.53", "O -1.36 -0.79 -0.53", "O 0.00 0.00 1.66"]}, "Bader_charges_and_volumes_in_HSE06": "Si +3.27 e and 3.0 Å³; the perfect host's O -1.31 e and 13.4 Å³; the perfect host's Zn +1.31 e and 10.4 Å³", "elastic_dipole_eV": {"HSE06": [1.9, 1.9, -0.1, 0.0, 0.0, 0.0], "DD-r²SCAN": [1.7, 1.7, -0.2, 0.0, 0.0, 0.0], "r²SCAN": [2.5, 2.5, 0.7, 0.0, 0.0, 0.0]}, "relaxation_volume_Å3": {"HSE06": 1.3, "DD-r²SCAN": 1.0, "r²SCAN": 2.0}, "relaxation_volume_with_the_Fermi_level_at_the_conduction_band_Å3": {"HSE06": 6.5, "DD-r²SCAN": 6.0, "r²SCAN": 5.3}, "slopes_of_the_formation_energy": {"meV_per_%_of_biaxial_strain": {"(0 0 1)": {"HSE06": -39, "DD-r²SCAN": -35, "r²SCAN": -42}}, "meV_per_%_of_strain_under_uniaxial_stress": {"[1 0 0]": {"HSE06": -11, "DD-r²SCAN": -10, "r²SCAN": -11}}}}], "agreement_of_the_methods": "Each of the defect's volumes and slopes has 3 methods. Of the 4 that aren't close to zero, they agree on every sign, and their range is a median 17% of the largest size.", "series_in_HSE06": {"hydrostatic_pressure": {"volume_change_%": [-1.5, 0.0, 1.5], "pressure_GPa": [2.25, 0.0, -2.1], "band_gap_eV": [2.559, 2.524, 2.489], "charge_+2": {"change_in_formation_energy_meV": [16, 0, -21], "the_same_at_the_conduction_band_meV": [86, 0, -91], "mean_distance_from_Si_to_its_4_nearest_O_Å": [1.657, 1.66, 1.664]}}, "biaxial_strain_on_(0 0 1)": {"strain_%": [-2.0, -1.0, 0.0, 1.0, 2.0], "stress_GPa": [-4.88, -2.39, 0.0, 2.27, 4.43], "volume_change_per_unit_strain": 1.04, "band_gap_eV": [2.508, 2.519, 2.524, 2.523, 2.516], "rise_of_the_valence_top_beyond_its_mean_slope_meV": [2, 1, 0, 1, 3], "charge_+2": {"change_in_formation_energy_meV": [74, 38, 0, -43, -92], "the_same_at_the_conduction_band_meV": [42, 28, 0, -45, -109], "mean_distance_from_Si_to_its_4_nearest_O_Å": [1.655, 1.658, 1.66, 1.663, 1.666]}}, "uniaxial_stress_along_[1 0 0]": {"strain_%": [-1.0, 0.0, 1.0], "stress_GPa": [-1.33, 0.0, 1.3], "volume_change_per_unit_strain": 0.29, "band_gap_eV": [2.506, 2.524, 2.507], "rise_of_the_valence_top_beyond_its_mean_slope_meV": [17, 0, 16], "charge_+2": {"change_in_formation_energy_meV": [46, 0, 21], "the_same_at_the_conduction_band_meV": [9, 0, -13], "mean_distance_from_Si_to_its_4_nearest_O_Å": [1.66, 1.66, 1.661]}}}, "run_times": ["HSE06 relaxation and search for lower states of the perfect supercell, in the DFT code (140 atoms): 24 s on one H200.", "HSE06 relaxation and search for lower states, in the DFT code (140 atoms): 26 s on one H200.", "HSE06 relaxations and searches for lower states under strain of the perfect supercell, in the DFT code (140 atoms): 40 s on one H100.", "HSE06 relaxations and searches for lower states under strain of the perfect supercell, in the DFT code, 2 runs (140 atoms): 40 to 72 s each on one H200.", "HSE06 relaxations and searches for lower states under strain, in the DFT code (140 atoms): 138 s on one H200.", "DD-r²SCAN relaxation and search for lower states of the perfect supercell, in the DFT code (140 atoms): 31 s on one H200.", "DD-r²SCAN relaxation and search for lower states, in the DFT code (140 atoms): 31 s on one H200.", "r²SCAN relaxation and search for lower states of the perfect supercell, in the DFT code (140 atoms): 112 s on 8 vCPUs (AMD EPYC).", "r²SCAN relaxation and search for lower states, in the DFT code (140 atoms): 123 s on 8 vCPUs (AMD EPYC)."]}